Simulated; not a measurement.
{"reaction": "MoO2(acac)2 + SiH(CH3)3 → MoH(O)2(acac) + Si(CH3)3(OC(CH3)(CHC(CH3)(O)))", "what": "Exchange of ligands in the gas: acac on Mo changes places with H on the Si of SiH(CH3)3.", "abbreviations": {"acac": "acetylacetonate, C5H7O2"}, "about": "One reaction of two uncharged molecules in the gas. The first is a precursor for atomic layer or chemical vapour deposition, a fragment of one or the product of its earlier exchanges, and the other a co-reactant, etchant, by-product or radical that it may meet. Such reactions run where doses overlap, and are only analogues of those on a surface. The reaction was listed by rule, so the same pair may react faster in another way, and its molecules may never have been made. Each is taken as a monomer, though some, such as BH3 and many of Al's, dimerise. Formulas show which atoms are joined, and no multiple bonds.", "method": {"program": "PySCF 2.15.1, in Gaussian basis sets with density fitting. Elements beyond Kr have scalar-relativistic core potentials, and lighter ones no relativity.", "search": "The learned potential OrbMol-v2 searched each molecule's shapes, conformers and spins. It sought the path from random guesses with the bonds half made, and by drawing the free molecules together, and followed each saddle down on both sides. Isomers of one complex are taken to interconvert freely.", "structures": "The lowest few forms of each molecule and the lowest path's saddles were relaxed in ωB97X-D3(BJ), in def2-TZVP with def2-SVP on C and H. So were that path's intermediates, and the reactants' complex and the deepest one where the potential binds them by over 34 kJ/mol, in one whole spin. That functional also gave the harmonic vibrations (by finite differences), the dipoles, the Mayer bond orders and the Hirshfeld charges, whose free atoms are spherical, spin-restricted Hartree–Fock ones.", "energies": "Single points on those structures in def2-TZVPD, with no counterpoise correction. ωB97M-V is the main method, and each molecule has the spin that is lowest in it. Open shells are unrestricted, and so is a singlet saddle, pair's complex or molecule with a partly filled d shell, where ωB97X-D3(BJ) finds that lower. Those states were tested for stability only in that functional, from which the others start. The d⁰ molecules of Cr, Ru and Os were tested too, unless a doubt says otherwise, but are taken as open shells only where all four functionals prefer that by 8 kJ/mol or more, since exact exchange favours it. Other singlet molecules are restricted and untested. r²SCAN has no exact exchange, and usually puts barriers too low. Spin–orbit coupling is left out, but for the levels of free O, OH and halogen atoms, which are from separate first-order PBE0 runs in our DFT code.", "thermal_terms": "Ideal gases at 1 bar, of rigid rotors with unscaled harmonic vibrations, each in one conformer. The entropy of modes under about 100 cm⁻¹ is damped by Grimme's formula. All the methods share these terms.", "rates": "Transition-state theory from the free reactants over each saddle, with Eckart's tunnelling. That is in series with their meeting, as hard spheres 5 Å across, and with the products' parting, by detailed balance with such a meeting (or for a single product, with its falling apart at kT/h). They're forward rates, in the limit of high pressure, with any complex in a steady state. An error of 10 kJ/mol changes one eightfold at 300 °C. The shared entropies' error can be tenfold too, and isn't in the spread."}, "known_errors": ["Against measurements on small molecules, ωB97M-V missed three of our five marks. Its reaction enthalpies are off by 7 kJ/mol on average (8%) in 27 cases with no transition metal, which passed, and by 20 (24%) in 14 with one, which missed. Its 16 rates of abstraction are off threefold on average, which passed. Its 12 other rates are off twentyfold, and their changes between like cases by 106%, which missed. The worst are its only two of transition metals: Ti(NMe2)4 with NH3 is ten million times too slow, for no known reason, and Fe(CO)4 with H2, which changes spin, 20,000 times too fast. Its 20 activation energies are off by 7 kJ/mol (42%), which missed. In that order CCSD(T), which lacks that Ti case, is off by 6%, 16%, elevenfold, eightfold and 21%. Four more cases have no calculated rate. Nearly all the rates are of silanes and germanes, and none is of Mo, W, Ru, Rh or Ir, nor of an exchange between centres, a silylation, an addition to an oxo or a transfer of O.", "In 47 random cases with a rate, most of them small, a separate search from other random starts gave one over ten times higher in 1 (2%), by 300,000 times, and over ten times lower in 2.", "DFT refines only the potential's lowest saddle for a stage, unless that fails. "], "molecules": {"MoO2(acac)2": {"spin": "singlet", "reacting_bonds": ["Mo–O 2.00 Å, order 0.58; summed over that group's 2 donor atoms, 0.95"], "charges_e": ["Mo +0.93"], "dipole_D": 7.13, "symmetry_number": 2}, "SiH(CH3)3": {"spin": "singlet", "reacting_bonds": ["Si–H 1.49 Å, order 0.94"], "charges_e": ["Si +0.36"], "dipole_D": 0.64, "symmetry_number": 3}, "MoH(O)2(acac)": {"spin": "singlet", "reacting_bonds": ["Mo–H 1.70 Å, order 0.92"], "charges_e": ["Mo +0.86"], "dipole_D": 7.34, "symmetry_number": 1}, "Si(CH3)3(OC(CH3)(CHC(CH3)(O)))": {"spin": "singlet", "reacting_bonds": ["Si–O 1.68 Å, order 1.01"], "charges_e": ["Si +0.45"], "dipole_D": 4.16, "symmetry_number": 1}}, "reaction_enthalpy_at_298_K_kJ_mol": {"ωB97M-V": 57.2, "PW6B95-D3(BJ)": 63.8, "PBE0-D3(BJ)": 62.6, "r²SCAN-D4": 81.4, "range": "24.2 kJ/mol, 37% of their mean size", "signs": "agree"}, "of_which_zero_point_kJ_mol": -2.3, "reaction_entropy_at_298_K_J_mol_K": 44.9, "ωB97M-V_reaction_free_energy_at_1_bar_kJ_mol": {"100 °C": 40.9, "200 °C": 37.3, "300 °C": 33.7, "400 °C": 30.3}, "paths": [{"whole_spin": "singlet", "tries": 160, "path": "The lowest found. A lower one may exist.", "stages": [{"saddle_between": "the reactants' complex and the products' complex, by descents on the potential, whose saddle is like this one", "imaginary_mode_cm-1": "123i", "enthalpy_over_the_free_reactants_at_298_K_kJ_mol": {"ωB97M-V": 128.7, "PW6B95-D3(BJ)": 124.9, "PBE0-D3(BJ)": 127.0, "r²SCAN-D4": 130.7, "range": "5.8 kJ/mol, 5% of their mean size", "signs": "agree"}, "of_which_zero_point_kJ_mol": 2.7, "entropy_at_298_K_J_mol_K": -184.0, "parting": ["Mo–O 2.12 Å, order 0.46; summed over that group's 2 donor atoms, 0.48", "Si–H 1.62 Å, order 0.43"], "forming": ["Mo–H 1.82 Å, order 0.47", "Si–O 2.10 Å, order 0.42"], "other_bonds_between_the_two": ["Mo–Si 3.32 Å, order 0.21"], "charge_on_the_first_reactants_atoms_e": 0.01, "structure_Å": "Mo 0.00 0.00 0.00; C -0.71 -1.77 -3.88; H -1.62 -1.20 -4.15; H -0.77 -2.77 -4.32; H 0.15 -1.22 -4.30; C -0.58 -1.81 -2.38; O -0.51 -0.64 -1.83; C -0.55 -3.01 -1.70; H -0.61 -3.93 -2.27; C -0.57 -3.08 -0.28; C -0.62 -4.43 0.40; H 0.37 -4.62 0.85; H -1.35 -4.40 1.22; H -0.86 -5.25 -0.29; O -0.55 -2.08 0.47; C 4.16 2.51 0.52; H 3.45 3.20 0.04; H 4.39 2.90 1.52; H 5.07 2.47 -0.10; C 3.47 1.17 0.62; O 2.71 1.02 1.61; C 3.73 0.21 -0.40; H 4.60 0.39 -1.04; C 2.92 -0.86 -0.75; C 3.34 -1.81 -1.84; H 2.58 -1.80 -2.64; H 3.37 -2.83 -1.43; H 4.32 -1.56 -2.27; O 1.77 -1.14 -0.22; O 0.72 1.42 -0.49; O -1.44 0.49 0.71; C 1.81 0.83 4.11; H 1.55 0.38 5.08; H 1.06 1.61 3.89; H 2.79 1.32 4.18; Si 1.78 -0.47 2.76; H 0.67 0.03 1.69; C 3.30 -1.53 2.55; H 4.22 -0.98 2.31; H 3.44 -2.07 3.50; H 3.13 -2.29 1.77; C 0.53 -1.74 3.38; H 0.87 -2.11 4.37; H 0.43 -2.60 2.71; H -0.48 -1.31 3.51"}], "lowest_complexes_found": [{"what": "the products' complex", "enthalpy_over_the_free_reactants_at_298_K_kJ_mol": {"ωB97M-V": -11.3, "PW6B95-D3(BJ)": -0.3, "PBE0-D3(BJ)": 3.5, "r²SCAN-D4": 16.8, "range": "28.1 kJ/mol, of values near zero", "signs": "differ"}, "entropy_at_298_K_J_mol_K": -175.3, "parting": ["Mo–O 2.39 Å, order 0.20", "Si–H 3.72 Å, order 0.00"], "forming": ["Mo–H 1.70 Å, order 0.92", "Si–O 1.70 Å, order 0.92"], "charge_on_the_first_reactants_atoms_e": -0.09}]}], "rates": {"°C": [100, 200, 300, 400], "log10_rate_constant_cm3_per_molecule_and_s": {"ωB97M-V": [-34.2, -30.3, -27.7, -25.9], "PW6B95-D3(BJ)": [-33.6, -29.8, -27.4, -25.6], "PBE0-D3(BJ)": [-33.9, -30.1, -27.5, -25.8], "r²SCAN-D4": [-34.4, -30.5, -27.9, -26.0], "range": [0.8, 0.7, 0.5, 0.4]}, "ωB97M-V_log10_chance_per_collision": [-24.6, -20.8, -18.3, -16.5], "ωB97M-V_limited_at_300_°C_by": "a saddle", "ωB97M-V_tunnelling_factor_at_the_highest_saddle": [1.0, 1.0, 1.0, 1.0]}, "doubts": ["Some of these results are doubtful; see the notes after them."], "notes_on_the_results": {"doubts": ["On the potential the singlet saddle's descent towards the reactants stops in a strained form, about 96 kJ/mol over them. The way between the two wasn't sought, so the barrier may be higher."]}, "run_times": ["search over shapes, conformers and spins, with the learned potential OrbMol-v2, 2 runs (27 to 31 atoms): 189 to 201 s each on 16 vCPUs (AMD EPYC).", "ωB97X-D3(BJ) relaxations and vibrations, and single points in four functionals, in PySCF (31 atoms): 3,719 s on 32 vCPUs (AMD EPYC).", "search over shapes, conformers and spins, with the learned potential OrbMol-v2, 2 runs (14 to 18 atoms): 17 to 60 s each on 4 vCPUs (AMD EPYC, Intel Xeon).", "ωB97X-D3(BJ) relaxations and vibrations, and single points in four functionals, in PySCF (14 atoms): 213 s on 4 vCPUs (AMD EPYC).", "ωB97X-D3(BJ) relaxations and vibrations, and single points in four functionals, in PySCF, 2 runs (18 to 27 atoms): 1,320 to 2,728 s each on 8 vCPUs (AMD EPYC, Intel Xeon).", "search for a reaction's path, with the learned potential OrbMol-v2 (45 atoms): 4,709 s on 16 vCPUs (AMD EPYC).", "ωB97X-D3(BJ) saddle search and vibrations, and single points in four functionals, in PySCF (45 atoms): 17,374 s on 32 vCPUs (AMD EPYC).", "ωB97X-D3(BJ) relaxation of a complex, its vibrations, and single points in four functionals, in PySCF (45 atoms): 21,116 s on 32 vCPUs (AMD EPYC).", "search for a reaction's path, with the learned potential OrbMol-v2 (45 atoms): 2,995 s on 32 vCPUs (AMD EPYC)."]}